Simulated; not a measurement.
{"material": "C2/m As₂Te₃(100) on P-3m1 Nd₂O₃(0001)", "family": "junctions of semiconductors and insulators", "design": {"substrate": "Nd2O3", "film": "As2Te3", "fit": 1}, "method": "One abrupt interface between two stoichiometric slabs in vacuum, at 0 K, with the film strained to the substrate. Indices are on the axes of each space group's standard setting. Each crystal was relaxed beforehand in r²SCAN+rVV10 in VASP. The learned potential PET-MAD ranked its faces and endings, and with D3 chose the arrangement, and but for magnetic metals and some other magnets set the film's thinning and inner displacements and each slab's far face, which DFT holds as they are. r²SCAN+rVV10 in our DFT code (PAW, 480 eV, dipole correction) relaxed up to 6 Å on each side of the interface, and the same atoms of each slab alone, for up to three pairs of endings. The values are those of the pair with the highest work of separation less the cost of its two cuts, which is the potential's less what the bare slabs gain in DFT. Band edges are those of the unstrained bulk crystals in HSE06, plus any spin–orbit shift from r²SCAN in VASP, lined up by the atoms' potentials in each slab's middle, and followed to the interface along any field there.", "check_against_measurements": {"summary": "The valence offsets were compared with published measurements on 103 pairs, whatever face was measured, and the conduction offsets on 40, many of them derived from measured gaps. They were 0.91 and 0.93 eV off (root mean square). Half of the valence offsets were within 0.38 eV, but 19 missed by over 1 eV, and the worst by 3.9 eV. Sorted afterwards, those with a face that is said to be made neutral by a partly filled plane, or with a warning of a field, did no better than predicting no change, and those with a gap of over 6 eV were about 1.2 eV off. The work and the dipole are unchecked. About a fifth of the library was added after this comparison: most of its magnets, ordered alloys and semimetals, every crystal of over 24 atoms, and those with Pr, Nd or a noble gas.", "properties": {"valence offset": {"bar": "missed, with a mean error in a change of 0.92 eV, against a bar of 0.35 and 1.76 for predicting no change", "least_change_taken_as_resolved": "0.95 eV"}, "conduction offset": {"bar": "missed, with a mean error in a change of 0.70 eV, against a bar of 0.35 and 1.42 for predicting no change", "least_change_taken_as_resolved": "0.95 eV"}}}, "known_limit": "Our DFT code often warns that a k-mesh, which is shifted off Γ, lacks the crystal's symmetry. For 107 bulk crystals with that warning, the HSE06 gaps were within 0.1 eV of VASP's. Its effect on the slabs is untested.", "warnings": ["Spin–orbit coupling may close or invert As₂Te₃'s gap, which these edges don't allow for, so they may be out by a few tenths of an eV.", "The 4f electrons of Nd are held in the core, as for a trivalent atom, by pslibrary's PAW files with an added f projector that was set by agreement with VASP.", "In real Nd₂O₃, 4f levels can lie inside this gap, which may then be narrower by half an eV or more, and neither code has them.", "Nothing tests how far the two crystals would react in time, or whether this interface could be grown. Other faces, endings or oxygen contents can give very different values."], "substrate": {"formula": "Nd2O3", "space_group": "P-3m1", "lattice_lengths_A": [3.841, 3.841, 5.984], "face": "(0001)", "cells_in_the_ending": 1, "outer_planes_before_relaxing": "O, Nd at 0.6 Å, O at 2.1 Å", "on_the_relaxed_bare_face": "each element's outermost atom lies at a depth of 0.0 Å for O and 0.6 Å for Nd", "hse06_gap_eV": 5.27, "r2scan_rvv10_gap_without_spin_orbit_coupling_eV": 4.22, "spin_orbit_coupling_included": true, "bare_ionisation_energy_eV": 6.73, "bare_electron_affinity_eV": 1.46}, "film": {"formula": "As2Te3", "space_group": "C2/m", "lattice_lengths_A": [14.653, 4.022, 10.022], "face": "(100)", "cells_in_the_ending": 1, "outer_planes_before_relaxing": "Te, AsTe at 1.3 Å, AsTe at 2.6 Å", "on_the_relaxed_bare_face": "each element's outermost atom lies at a depth of 0.0 Å for Te and 1.2 Å for As", "note": "The lattice lengths are the unstrained crystal's, and the bare levels the strained film's.", "hse06_gap_eV": 0.67, "r2scan_rvv10_gap_without_spin_orbit_coupling_eV": 0.57, "spin_orbit_coupling_included": true, "bare_ionisation_energy_eV": 4.8, "bare_electron_affinity_eV": 4.13}, "fit": "2 cells of As₂Te₃(100) on 6 of Nd₂O₃(0001), with [010] along [11-20], in 76.7 Å² and 200 atoms; the film is strained by −0.4% and −4.5% in the plane and +2.0% along its normal", "values": {"valence_offset_eV": 1.89, "conduction_offset_eV": -2.72, "work_of_separation_J_per_m2": 0.25, "shortest_distance_across_A": 3.25, "interface_dipole_eV": -0.05, "alignment": "straddling (type I), with the lower conduction edge in As₂Te₃ and the higher valence edge in As₂Te₃"}, "standard_errors": {}, "definitions": {"valence_offset_eV": "The film's valence edge less the substrate's.", "conduction_offset_eV": "The film's conduction edge less the substrate's.", "work_of_separation_J_per_m2": "The energy to part the interface into two relaxed slabs, with the film still strained.", "shortest_distance_across_A": "The shortest distance between an atom of the substrate and one of the film.", "interface_dipole_eV": "How far joining raises the film's levels against the substrate's, from where a common vacuum level puts them."}, "search": ["the learned potential PET-MAD, with D3's dispersion, relaxed 32 placings, and has a work of separation of 0.30 J/m² for this one", "Nd₂O₃ ends, before relaxing and in one cell of its face, in O, Nd at 0.6 Å, O at 2.1 Å", "As₂Te₃ ends, before relaxing and in one cell of its face, in Te, AsTe at 1.3 Å, AsTe at 2.6 Å", "the potential has no spin, and was given La in place of Nd"], "other_endings": [], "bonding": "shortest distance across 3.25 Å (Te–O, the film's atom first); contacts within 1.17 times their covalent radii and 0.7 Å of both atoms' shortest: Te–Nd 2.6 per nm² at 3.50–3.51 Å", "structure": {"cell_A": [[3.841, 0.0, 0.0], [0.0, 19.959, 0.0], [0.0, 0.0, 67.2]], "symbols": "O Nd O Nd O O Nd O Nd O O Nd O Nd O O Nd O Nd O O Nd O Nd O O Nd O Nd O O Nd O Nd O O Nd O Nd O O Nd O Nd O O Nd O Nd O O Nd O Nd O O Nd O Nd O O Nd O Nd O O Nd O Nd O O Nd O Nd O O Nd O Nd O O Nd O Nd O O Nd O Nd O O Nd O Nd O O Nd O Nd O O Nd O Nd O O Nd O Nd O O Nd O Nd O O Nd O Nd O Te As Te As Te Te As Te As Te Te As Te As Te Te As Te As Te Te As Te As Te Te As Te As Te Te As Te As Te Te As Te As Te Te As Te As Te Te As Te As Te Te As Te As Te Te As Te As Te Te As Te As Te Te As Te As Te Te As Te As Te Te As Te As Te", "substrate_atoms": 120, "positions_from_the_learned_potential_A": [[3.84, 2.22, 6.6], [1.92, 1.11, 7.28], [0.0, 0.01, 8.85], [3.84, 2.22, 10.39], [1.92, 1.11, 11.08], [-0.0, 2.22, 12.89], [1.92, 1.11, 13.53], [0.0, 0.0, 15.01], [-0.0, 2.22, 16.49], [1.92, 1.11, 17.13], [-0.0, 2.22, 18.88], [1.92, 1.11, 19.52], [0.0, 0.0, 21.0], [-0.0, 2.22, 22.47], [1.92, 1.11, 23.12], [3.83, 2.22, 24.91], [1.91, 1.12, 25.62], [3.82, 0.06, 27.16], [3.79, 2.2, 28.76], [1.88, 1.1, 29.46], [1.92, 5.54, 6.6], [3.84, 4.43, 7.28], [1.92, 3.33, 8.85], [1.92, 5.54, 10.39], [0.0, 4.44, 11.08], [1.92, 5.54, 12.89], [-0.0, 4.44, 13.53], [1.92, 3.33, 15.01], [1.92, 5.54, 16.49], [-0.0, 4.44, 17.13], [1.92, 5.54, 18.88], [-0.0, 4.44, 19.52], [1.92, 3.33, 21.0], [1.92, 5.54, 22.47], [-0.0, 4.44, 23.12], [1.93, 5.54, 24.92], [0.0, 4.43, 25.63], [1.91, 3.31, 27.13], [1.9, 5.54, 28.67], [3.8, 4.42, 29.32], [3.84, 8.87, 6.6], [1.92, 7.76, 7.28], [0.0, 6.66, 8.85], [3.84, 8.87, 10.39], [1.92, 7.76, 11.08], [-0.0, 8.87, 12.89], [1.92, 7.76, 13.53], [-0.0, 6.65, 15.01], [-0.0, 8.87, 16.49], [1.92, 7.76, 17.13], [-0.0, 8.87, 18.88], [1.92, 7.76, 19.52], [-0.0, 6.65, 21.0], [-0.0, 8.87, 22.47], [1.92, 7.76, 23.12], [0.01, 8.87, 24.93], [1.93, 7.76, 25.62], [0.04, 6.64, 27.11], [0.06, 8.89, 28.71], [1.99, 7.79, 29.29], [1.92, 12.2, 6.6], [3.84, 11.09, 7.28], [1.92, 9.99, 8.85], [1.92, 12.2, 10.39], [0.0, 11.09, 11.08], [1.92, 12.2, 12.89], [-0.0, 11.09, 13.53], [1.92, 9.98, 15.01], [1.92, 12.2, 16.49], [-0.0, 11.09, 17.13], [1.92, 12.2, 18.88], [-0.0, 11.09, 19.52], [1.92, 9.98, 21.0], [1.92, 12.2, 22.47], [-0.0, 11.09, 23.12], [1.93, 12.2, 24.91], [0.0, 11.1, 25.63], [1.95, 10.04, 27.16], [1.97, 12.18, 28.77], [0.04, 11.08, 29.46], [3.84, 15.52, 6.6], [1.92, 14.41, 7.28], [0.0, 13.31, 8.85], [3.84, 15.52, 10.39], [1.92, 14.42, 11.08], [-0.0, 15.52, 12.89], [1.92, 14.42, 13.53], [-0.0, 13.31, 15.01], [-0.0, 15.52, 16.49], [1.92, 14.42, 17.13], [-0.0, 15.52, 18.88], [1.92, 14.42, 19.52], [-0.0, 13.31, 21.0], [-0.0, 15.52, 22.47], [1.92, 14.42, 23.12], [3.83, 15.52, 24.92], [1.91, 14.41, 25.63], [0.01, 13.29, 27.14], [0.02, 15.52, 28.67], [1.96, 14.4, 29.33], [1.92, 18.85, 6.6], [3.84, 17.74, 7.28], [1.92, 16.64, 8.85], [1.92, 18.85, 10.39], [0.0, 17.74, 11.08], [1.92, 18.85, 12.89], [-0.0, 17.74, 13.53], [1.92, 16.63, 15.01], [1.92, 18.85, 16.49], [-0.0, 17.74, 17.13], [1.92, 18.85, 18.88], [-0.0, 17.74, 19.52], [1.92, 16.63, 21.0], [1.92, 18.85, 22.47], [-0.0, 17.74, 23.12], [1.91, 18.85, 24.93], [3.82, 17.73, 25.62], [1.88, 16.62, 27.11], [1.86, 18.88, 28.7], [3.76, 17.77, 29.28], [0.93, 8.42, 60.6], [2.85, 6.97, 59.4], [2.84, 11.74, 59.1], [0.92, 10.0, 58.0], [0.92, 4.73, 57.64], [2.84, 8.08, 57.01], [2.84, 12.84, 56.6], [0.92, 11.1, 55.5], [0.93, 5.92, 55.29], [2.85, 4.51, 54.04], [2.85, 8.79, 53.05], [0.93, 7.39, 51.79], [0.92, 12.2, 51.6], [2.84, 10.48, 50.51], [2.85, 5.29, 50.19], [0.92, 8.59, 49.44], [0.93, 13.39, 49.12], [2.85, 11.68, 48.03], [2.85, 6.5, 47.84], [0.93, 5.1, 46.59], [0.93, 9.38, 45.6], [2.85, 7.98, 44.34], [2.84, 12.78, 44.15], [0.92, 11.07, 43.06], [0.93, 5.88, 42.74], [2.84, 9.18, 41.99], [2.85, 4.0, 41.68], [0.93, 12.27, 40.58], [0.93, 7.09, 40.39], [2.85, 5.69, 39.14], [2.85, 9.97, 38.15], [0.93, 8.49, 36.96], [0.94, 13.24, 36.78], [2.84, 11.6, 35.61], [2.85, 6.38, 35.36], [0.94, 9.67, 34.58], [0.91, 4.48, 34.25], [2.84, 12.76, 33.1], [2.74, 7.65, 33.05], [0.87, 6.12, 31.89], [0.93, 18.4, 60.6], [2.85, 16.95, 59.4], [2.84, 1.76, 59.1], [0.92, 0.02, 58.0], [0.92, 14.71, 57.64], [2.84, 18.06, 57.01], [2.84, 2.86, 56.6], [0.92, 1.12, 55.5], [0.93, 15.89, 55.29], [2.85, 14.49, 54.04], [2.85, 18.77, 53.05], [0.93, 17.37, 51.79], [0.92, 2.22, 51.6], [2.84, 0.5, 50.51], [2.85, 15.27, 50.19], [0.92, 18.57, 49.44], [0.93, 3.41, 49.12], [2.85, 1.7, 48.03], [2.85, 16.48, 47.84], [0.93, 15.08, 46.59], [0.93, 19.36, 45.6], [2.85, 17.96, 44.34], [2.84, 2.81, 44.15], [0.92, 1.09, 43.06], [0.93, 15.86, 42.74], [2.84, 19.16, 41.99], [2.85, 13.98, 41.68], [0.93, 2.29, 40.58], [0.93, 17.07, 40.39], [2.85, 15.67, 39.14], [2.85, 19.95, 38.15], [0.94, 18.48, 36.96], [0.92, 3.26, 36.77], [2.87, 1.63, 35.61], [2.85, 16.36, 35.36], [0.92, 19.66, 34.57], [0.95, 14.47, 34.26], [2.86, 2.77, 33.1], [2.95, 17.64, 33.05], [0.98, 16.1, 31.9]], "relaxed_positions_A": [[3.84, 2.22, 6.6], [1.92, 1.11, 7.28], [0.0, 0.01, 8.85], [3.84, 2.22, 10.39], [1.92, 1.11, 11.08], [0.0, 2.22, 12.89], [1.92, 1.11, 13.53], [0.0, 0.0, 15.01], [0.0, 2.22, 16.49], [1.92, 1.11, 17.13], [0.0, 2.22, 18.88], [1.92, 1.11, 19.52], [0.0, 0.0, 21.0], [0.0, 2.22, 22.47], [1.92, 1.11, 23.12], [3.83, 2.22, 24.85], [1.91, 1.12, 25.5], [3.82, 0.05, 26.98], [3.81, 2.22, 28.5], [1.89, 1.12, 29.16], [1.92, 5.54, 6.6], [3.84, 4.43, 7.28], [1.92, 3.33, 8.85], [1.92, 5.54, 10.39], [0.0, 4.44, 11.08], [1.92, 5.54, 12.89], [0.0, 4.44, 13.53], [1.92, 3.33, 15.01], [1.92, 5.54, 16.49], [0.0, 4.44, 17.13], [1.92, 5.54, 18.88], [0.0, 4.44, 19.52], [1.92, 3.33, 21.0], [1.92, 5.54, 22.47], [0.0, 4.44, 23.12], [1.92, 5.55, 24.86], [0.0, 4.43, 25.51], [1.9, 3.32, 26.97], [1.89, 5.56, 28.46], [3.8, 4.44, 29.09], [3.84, 8.87, 6.6], [1.92, 7.76, 7.28], [0.0, 6.66, 8.85], [3.84, 8.87, 10.39], [1.92, 7.76, 11.08], [0.0, 8.87, 12.89], [1.92, 7.76, 13.53], [0.0, 6.65, 15.01], [0.0, 8.87, 16.49], [1.92, 7.76, 17.13], [0.0, 8.87, 18.88], [1.92, 7.76, 19.52], [0.0, 6.65, 21.0], [0.0, 8.87, 22.47], [1.92, 7.76, 23.12], [0.01, 8.88, 24.87], [1.93, 7.76, 25.5], [0.02, 6.65, 26.97], [0.03, 8.91, 28.47], [1.96, 7.8, 29.07], [1.92, 12.2, 6.6], [3.84, 11.09, 7.28], [1.92, 9.99, 8.85], [1.92, 12.2, 10.39], [0.0, 11.09, 11.08], [1.92, 12.2, 12.89], [0.0, 11.09, 13.53], [1.92, 9.98, 15.01], [1.92, 12.2, 16.49], [0.0, 11.09, 17.13], [1.92, 12.2, 18.88], [0.0, 11.09, 19.52], [1.92, 9.98, 21.0], [1.92, 12.2, 22.47], [0.0, 11.09, 23.12], [1.93, 12.2, 24.85], [0.01, 11.1, 25.5], [1.94, 10.02, 26.98], [1.95, 12.2, 28.5], [0.03, 11.1, 29.16], [3.84, 15.52, 6.6], [1.92, 14.41, 7.28], [0.0, 13.31, 8.85], [3.84, 15.52, 10.39], [1.92, 14.42, 11.08], [0.0, 15.52, 12.89], [1.92, 14.42, 13.53], [0.0, 13.31, 15.01], [0.0, 15.52, 16.49], [1.92, 14.42, 17.13], [0.0, 15.52, 18.88], [1.92, 14.42, 19.52], [0.0, 13.31, 21.0], [0.0, 15.52, 22.47], [1.92, 14.42, 23.12], [3.84, 15.53, 24.86], [1.92, 14.41, 25.51], [0.02, 13.3, 26.97], [0.03, 15.54, 28.46], [1.96, 14.42, 29.09], [1.92, 18.85, 6.6], [3.84, 17.74, 7.28], [1.92, 16.64, 8.85], [1.92, 18.85, 10.39], [0.0, 17.74, 11.08], [1.92, 18.85, 12.89], [0.0, 17.74, 13.53], [1.92, 16.63, 15.01], [1.92, 18.85, 16.49], [0.0, 17.74, 17.13], [1.92, 18.85, 18.88], [0.0, 17.74, 19.52], [1.92, 16.63, 21.0], [1.92, 18.85, 22.47], [0.0, 17.74, 23.12], [1.91, 18.86, 24.87], [3.83, 17.74, 25.5], [1.9, 16.63, 26.97], [1.89, 18.89, 28.46], [3.8, 17.78, 29.07], [0.93, 8.41, 60.61], [2.85, 6.96, 59.41], [2.84, 11.74, 59.12], [0.92, 9.99, 58.01], [0.92, 4.73, 57.65], [2.84, 8.07, 57.03], [2.84, 12.84, 56.62], [0.92, 11.1, 55.51], [0.93, 5.91, 55.3], [2.85, 4.51, 54.05], [2.85, 8.79, 53.06], [0.93, 7.38, 51.81], [0.92, 12.19, 51.62], [2.84, 10.47, 50.52], [2.85, 5.29, 50.21], [0.92, 8.59, 49.46], [0.93, 13.38, 49.14], [2.85, 11.67, 48.04], [2.85, 6.5, 47.86], [0.93, 5.1, 46.6], [0.93, 9.38, 45.61], [2.85, 7.97, 44.36], [2.84, 12.78, 44.17], [0.92, 11.06, 43.07], [0.93, 5.88, 42.76], [2.84, 9.18, 42.01], [2.85, 3.99, 41.69], [0.93, 12.26, 40.59], [0.93, 7.09, 40.41], [2.85, 5.68, 39.15], [2.85, 9.96, 38.16], [0.93, 8.49, 36.96], [0.94, 13.19, 36.78], [2.85, 11.51, 35.64], [2.85, 6.29, 35.31], [0.94, 9.64, 34.59], [0.92, 4.39, 34.28], [2.84, 12.67, 33.13], [2.81, 7.44, 32.95], [0.91, 5.93, 31.82], [0.93, 18.39, 60.61], [2.85, 16.94, 59.41], [2.84, 1.76, 59.12], [0.92, 0.01, 58.01], [0.92, 14.71, 57.65], [2.84, 18.05, 57.03], [2.84, 2.86, 56.62], [0.92, 1.12, 55.51], [0.93, 15.89, 55.3], [2.85, 14.49, 54.05], [2.85, 18.77, 53.06], [0.93, 17.36, 51.81], [0.92, 2.21, 51.62], [2.84, 0.49, 50.52], [2.85, 15.27, 50.21], [0.92, 18.57, 49.46], [0.93, 3.4, 49.14], [2.85, 1.69, 48.04], [2.85, 16.48, 47.86], [0.93, 15.07, 46.6], [0.93, 19.36, 45.61], [2.85, 17.95, 44.36], [2.84, 2.8, 44.17], [0.92, 1.08, 43.07], [0.93, 15.86, 42.76], [2.84, 19.16, 42.01], [2.85, 13.97, 41.69], [0.93, 2.28, 40.59], [0.93, 17.07, 40.41], [2.85, 15.66, 39.15], [2.85, 19.94, 38.16], [0.93, 18.48, 36.96], [0.92, 3.22, 36.77], [2.85, 1.53, 35.63], [2.85, 16.27, 35.31], [0.92, 19.62, 34.59], [0.93, 14.36, 34.28], [2.86, 2.69, 33.13], [2.89, 17.41, 32.94], [0.94, 15.89, 31.82]], "largest_force_eV_per_A": 0.039}, "run_times": ["structure search with the learned potential PET-MAD and D3 (200 atoms): 449 s on 16 vCPUs (AMD EPYC).", "r²SCAN+rVV10 potentials and edges of a bulk crystal in our DFT code, 2 runs (5 to 10 atoms): 6 to 8 s each on 16 vCPUs (AMD EPYC).", "HSE06 band edges of a bulk crystal in our DFT code (5 atoms): 29 s on 16 vCPUs (AMD EPYC).", "HSE06 band edges of a bulk crystal in our DFT code (10 atoms): 19 s on 16 vCPUs (AMD EPYC).", "r²SCAN+rVV10 relaxation of a slab in our DFT code, 3 runs (80 to 200 atoms): 314 to 3,008 s each on 16 vCPUs (AMD EPYC, Intel Xeon).", "r²SCAN+rVV10 single point of a slab in our DFT code (200 atoms): 254 s on 60 vCPUs (AMD EPYC).", "r²SCAN+rVV10 single point of a slab in our DFT code, 2 runs (80 to 120 atoms): 163 to 213 s each on 16 vCPUs (Intel Xeon)."]}